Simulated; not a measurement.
{"series": "Mo at the Σ5 (210)[001] symmetric tilt boundary of fcc metals", "what_changes": "the host", "about": "These values are gathered from the members' own records, and the series may have further members that aren't given here. A pair of members is compared in the methods that have both. The methods disagree on it if two put it in opposite orders, each by more than any stated margin, and it's otherwise too close to tell if one is within that margin. Signs are counted likewise. A percentage is null where the mean size is within the margin. Agreement between methods doesn't show that they're right.", "quantities": [{"quantity": "segregation energy, in eV: the guest's lowest form at the boundary less its lowest in the bulk, so negative where it's bound", "methods_and_checks": ["r²SCAN relaxations, from a learned potential's search, with the other methods as single points on those structures, scaled to their own lattices. They're at 0 K, with one guest in a small periodic cell. In our tests on 14 cases in metals, twice the area moved the lowest segregation energy by 0.04 eV on average (6% of the mean size, and at most 0.20 eV), and the change in the work of separation by 0.05 eV on average (5% of the mean size, and at most 0.39 eV). Harder searches on other potentials found a form over 0.05 eV lower, in the bulk or at the boundary, in none of 40 random cases, and on the faces in 1 of 40. This sort missed its lab check, of segregation energies in metals. Differences between guests' enthalpies in one metal were off by 0.43 eV, or 139% of their measured size. The median of three of our higher-energy boundaries stood for a polycrystal. Ours is the lowest site's energy at 0 K, while a measurement is made hot, and averages over many sites."], "members": [{"member": "Cu", "r²SCAN": -0.39, "PBEsol": -0.36, "RPBE": -0.2}, {"member": "Rh", "r²SCAN": -0.07, "PBEsol": -0.05, "RPBE": -0.04}, {"member": "Ir", "r²SCAN": -0.09, "PBEsol": -0.09, "RPBE": -0.08}], "agreement": {"margin": 0.05, "all methods": {"on_each_member's_sign": {"agree": 2, "disagree": 0, "too_close_to_tell": 1}, "on_each_pair's_order": {"agree": 2, "disagree": 0, "too_close_to_tell": 1}}, "PBEsol against r²SCAN": {"on_each_member's_sign": {"agree": 2, "disagree": 0, "too_close_to_tell": 1}, "on_each_pair's_order": {"agree": 2, "disagree": 0, "too_close_to_tell": 1}, "mean_difference": 0.0167, "mean_absolute_difference_as_percent_of_the_mean_size": 9.1, "mean_absolute_difference_in_changes_between_members_as_percent_of_their_mean_size": 9.4}, "RPBE against r²SCAN": {"on_each_member's_sign": {"agree": 2, "disagree": 0, "too_close_to_tell": 1}, "on_each_pair's_order": {"agree": 2, "disagree": 0, "too_close_to_tell": 1}, "mean_difference": 0.0767, "mean_absolute_difference_as_percent_of_the_mean_size": 41.8, "mean_absolute_difference_in_changes_between_members_as_percent_of_their_mean_size": 56.2}}}, {"quantity": "change in the ideal work of separation, in eV for each guest, when the boundary is parted into two free faces, with the guest in its lowest form on or just under either face", "methods_and_checks": ["r²SCAN relaxations, from a learned potential's search, with the other methods as single points on those structures, scaled to their own lattices. They're at 0 K, with one guest in a small periodic cell. In our tests on 14 cases in metals, twice the area moved the lowest segregation energy by 0.04 eV on average (6% of the mean size, and at most 0.20 eV), and the change in the work of separation by 0.05 eV on average (5% of the mean size, and at most 0.39 eV). Harder searches on other potentials found a form over 0.05 eV lower, in the bulk or at the boundary, in none of 40 random cases, and on the faces in 1 of 40. This sort passed its lab check, of the sign of a guest's effect on cohesion in metals. Most of those measurements are loose, and the size of the change is unchecked."], "members": [{"member": "Cu", "r²SCAN": -0.04, "PBEsol": -0.06, "RPBE": -0.18}, {"member": "Rh", "note": "In r²SCAN, on the faces, the cell without the guest is magnetic, which may be an artefact.", "r²SCAN": -0.15, "PBEsol": -0.17, "RPBE": -0.16}, {"member": "Ir", "note": "So its faces are metastable, and the value of a guest that disturbs them is unsure by up to about 0.5 eV.", "r²SCAN": -0.1, "PBEsol": -0.09, "RPBE": -0.1}], "agreement": {"margin": 0.05, "all methods": {"on_each_member's_sign": {"agree": 2, "disagree": 0, "too_close_to_tell": 1}, "on_each_pair's_order": {"agree": 0, "disagree": 1, "too_close_to_tell": 2}}, "PBEsol against r²SCAN": {"on_each_member's_sign": {"agree": 2, "disagree": 0, "too_close_to_tell": 1}, "on_each_pair's_order": {"agree": 1, "disagree": 0, "too_close_to_tell": 2}, "mean_difference": -0.01, "mean_absolute_difference_as_percent_of_the_mean_size": 17.2, "mean_absolute_difference_in_changes_between_members_as_percent_of_their_mean_size": 27.3}, "RPBE against r²SCAN": {"on_each_member's_sign": {"agree": 2, "disagree": 0, "too_close_to_tell": 1}, "on_each_pair's_order": {"agree": 0, "disagree": 1, "too_close_to_tell": 2}, "mean_difference": -0.05, "mean_absolute_difference_as_percent_of_the_mean_size": 51.7, "mean_absolute_difference_in_changes_between_members_as_percent_of_their_mean_size": 127.3}}}]}